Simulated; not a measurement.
{"property": "binding of a point defect to a dislocation", "host": "W", "host_structure": "bcc", "dislocation": "⟨100⟩ edge dislocation", "burgers_vector": "⟨100⟩, 3.15 Å long", "line": "⟨011⟩", "glide_plane": "{011}", "defect": "Ir in place of W", "series": ["Substitutes for W, and its vacancy, at the ⟨100⟩ edge dislocation in W, by defect", "Ir in place of W at the dislocations of W, by dislocation", "Substitutional Ir at the ⟨100⟩ edge dislocation in bcc elements, by host"], "definition": "The defect's energy in the perfect crystal less that at its best place found at the core, each over the same cell without it, so that a positive value means attraction. The defect is defined by the atoms added and removed, and may take any shape.", "cell": "A periodic cell of 588 atoms, 8.9 Å long along the line, has two straight dislocations of opposite sign. Each lies 20 Å from the nearest other, and the cell was strained to cancel its mean normal stresses across the line, which leaves shear stresses of up to 0.7 GPa. One dislocation takes the defect.", "method": "Plane-wave PAW DFT in our DFT code, at 0 K, with no vibrations or spin–orbit coupling. Every run has a cutoff of 330 eV (the middle of its fade, and below the program's default for many elements), with our DFT code's larger frozen core for W, and Gaussian smearing of 0.25 eV. PBEsol relaxed the structures, at its own lattice. The values in r²SCAN and RPBE are single points on those, scaled to each one's own volume. Each supercell's energy follows our DFT code's search for lower electronic states, magnetic ones included. The reference is a perfect supercell of 252 atoms with the same length along the line. Forces are under 0.02 eV/Å, with the atoms over 11 Å across the line from the defect held, on a 1×1×2 k-mesh that is shifted by a quarter step. Half-shifted meshes of 2×2×7 and 3×3×7 in the two cells, run from the same moments with no new search, change PBEsol's binding by -0.04 eV, which is added to each method's value. They also decide between places within 0.08 eV.", "search": "At the core the learned potential PET-MAD made 47 relaxations, from unlike sites and from random leaps. DFT relaxed 4 structures: the lowest of those and some sites picked for their strain or bonding. The perfect crystal was searched likewise, with 1 in DFT.", "known_errors": "This kind of calculation narrowly missed its check against measurements. r²SCAN gave 9 of 13 bindings within a factor of 1.5 (median error 18%), while H in Al, N in Fe, O in Ta and Ag in Al were 36 to 70% too weak. Differences between like cases had 13 of 16 signs right, but a median error of 53%, where 50% was allowed. That covers only the hosts Al, Fe, Ni, Cu, Ag, Ta and W. In a test with embedded-atom potentials, this cell bound a vacancy 3% more strongly in W and 0% more strongly in Fe than a cell over twice as wide. In 5 DFT repeats, a line at least half as long again changed the binding by 0.015 eV (3%) on average. In 11 random cases, a search twice as wide and from another seed changed none by over 0.03 eV (3%). On nine bindings in Al, Cu, Mo and W, eight of them in smaller cells, r²SCAN in VASP differed by 0.012 eV (2%) on average, and by at most 0.035 eV (9%). On 27 in Al, Nb and Ta it differed by 0.029 eV (4%) on average, and most for Fe, whose moments differed too: by 0.12 eV (14%) in Ta, and by 0.23 eV in Nb, where our DFT code found no binding. In 58 tests of r²SCAN, PBEsol and RPBE on small cells, these settings gave forces within 0.5% of those at 600 eV with the default cores.", "binding_energy_eV": {"PBEsol": 1.93, "r²SCAN": 2.06, "RPBE": 1.89}, "agreement": "All find attraction. They span 0.17 eV, or 9% of their mean size.", "by_place": {"about": "PBEsol's binding at each unlike place that it relaxed, on the relaxations' mesh, plus the finer meshes' change of the best place's binding. So the other rows can be 0.1 eV off.", "columns": ["x from the core's middle (Å)", "y", "the clean site's volume (% over the crystal's)", "nearest atoms", "binding (eV)"], "rows": [[0.8, -1.5, -5.7, "11 W at 2.56–3.05 Å", 1.93], [-0.7, -1.3, 0.9, "11 W at 2.60–3.15 Å", 1.73], [0.8, 1.6, 24.5, "5 W at 2.50–2.67 Å", 1.59], [16.0, -0.6, -0.1, "14 W at 2.75–3.14 Å", 0.01, "between the dislocations"]]}, "structures_in_PBEsol": {"about": "Of the main states. Atoms are given in Å from the guest, with z along the line, and at the core y normal to {011}. The crystal's nearest neighbours are 2.73 Å apart. A Löwdin charge depends on its basis, and suits only a comparison of the two places.", "clean_core": {"atoms_unlike_the_crystal's_by_common_neighbour_analysis_in_4.46_ang_of_line": {"other": 10}}, "at_the_core": {"ang_from_the_core's_middle": 1.7, "side": "the extra half-plane's (compressed)", "clean_site's_Voronoi_volume_percent_over_the_crystal's": -5.7, "nearest_atoms": "11 W at 2.56–3.05 Å", "ang_off_its_site": 0.09, "host_atoms_that_moved_over_0.3_bonds": 0, "Lowdin_charge_e": 0.3, "moment_added_to_the_cell_muB": 0.0, "atoms": ["Ir 0.00 0.00 0.00", "W 0.55 2.50 0.00", "W 1.51 -2.09 0.00", "W -1.53 -2.07 0.00", "W 1.33 0.24 -2.26", "W 1.33 0.24 2.26", "W -1.40 0.27 -2.23", "W -1.40 0.27 2.24", "W 2.75 0.34 0.00", "W -2.76 0.42 0.00", "W -0.01 -2.09 -2.21", "W -0.01 -2.09 2.21"]}, "in_the_perfect_crystal": {"nearest_atoms": "14 W at 2.76–3.12 Å", "ang_off_its_site": 0.0, "host_atoms_that_moved_over_0.3_bonds": 0, "Lowdin_charge_e": 0.3, "moment_added_to_the_cell_muB": 0.0, "atoms": ["Ir 0.00 0.00 0.00", "W -1.59 2.25 0.00", "W 1.59 -2.25 0.00", "W -1.59 -2.25 0.00", "W -1.59 0.00 -2.25", "W 1.59 2.25 0.00", "W 1.59 0.00 -2.25", "W -1.59 0.00 2.26", "W 1.59 0.00 2.25", "W -3.12 0.00 0.00", "W 0.00 2.20 -2.21", "W 3.12 0.00 0.00", "W 0.00 -2.20 -2.21", "W 0.00 -2.20 2.21", "W 0.00 2.20 2.21"]}}, "run_times": ["PBEsol relaxation of the host alone in the dipole's cell, with a search for lower electronic states, in our DFT code (588 atoms): 131 s on one H200.", "a search of a defect's sites and shapes, with the learned potential PET-MAD, 2 runs (252 to 588 atoms): 81 to 169 s each on 16 vCPUs (AMD EPYC).", "PBEsol relaxation of the defect in the dipole's cell, with a search for lower electronic states, in our DFT code, 4 runs (588 atoms): 117 to 137 s each on one H100.", "PBEsol single point of the host alone in the dipole's cell, on a finer mesh, in our DFT code (588 atoms): 66 s on one H200.", "PBEsol single point of the defect in the dipole's cell, on a finer mesh, in our DFT code (588 atoms): 69 s on one H100.", "r²SCAN single point of the defect in the dipole's cell, with a search for lower electronic states, in our DFT code (588 atoms): 181 s on one H100.", "r²SCAN single point of the host alone in the dipole's cell, with a search for lower electronic states, in our DFT code (588 atoms): 182 s on one H200.", "RPBE single point of the defect in the dipole's cell, with a search for lower electronic states, in our DFT code (588 atoms): 104 s on one H100.", "RPBE single point of the host alone in the dipole's cell, with a search for lower electronic states, in our DFT code (588 atoms): 100 s on one H200.", "PBEsol relaxation of the host alone in the perfect supercell, with a search for lower electronic states, in our DFT code (252 atoms): 553 s on 16 vCPUs (AMD EPYC).", "PBEsol relaxation of the defect in the perfect supercell, with a search for lower electronic states, in our DFT code (252 atoms): 27 s on one H100.", "PBEsol single point of the host alone in the perfect supercell, on a finer mesh, in our DFT code (252 atoms): 38 s on one H200.", "PBEsol single point of the defect in the perfect supercell, on a finer mesh, in our DFT code (252 atoms): 27 s on one H100.", "r²SCAN single point of the defect in the perfect supercell, with a search for lower electronic states, in our DFT code (252 atoms): 39 s on one H100.", "r²SCAN single point of the host alone in the perfect supercell, with a search for lower electronic states, in our DFT code (252 atoms): 1,137 s on 16 vCPUs (AMD EPYC).", "RPBE single point of the defect in the perfect supercell, with a search for lower electronic states, in our DFT code (252 atoms): 25 s on one H100.", "RPBE single point of the host alone in the perfect supercell, with a search for lower electronic states, in our DFT code (252 atoms): 642 s on 16 vCPUs (AMD EPYC)."]}